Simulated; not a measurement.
{"series": "Adsorption of the hydrides of C, N, O and F on α-cristobalite SiO₂(101) with 4.9 NH₂ per nm²", "what_changes": "the element", "about": "These values are gathered from the members' own records, and the series may have further members that aren't given here. A pair of members is compared in the methods that have both. The methods disagree on it if two put it in opposite orders, each by more than any stated margin, and it's otherwise too close to tell if one is within that margin. Signs are counted likewise. A percentage is null where the mean size is within the margin. Agreement between methods doesn't show that they're right.", "quantities": [{"quantity": "adsorption energy, in eV", "methods_and_checks": ["Plane-wave PAW DFT, with one adsorbate in a periodic slab's cell. A learned potential proposed the poses, r²SCAN+rVV10 relaxed the best, and the other functionals took its lowest structure, which they relaxed again on metals and left as it was elsewhere, so another form may be lower in them. Each value is for the lowest structure found in which the adsorbate stays whole, counted from the clean slab and the free adsorbate, and is negative for binding. A member that reacted in every start, or in effect in its lowest structure, is missing. Reactions weren't searched for and no barrier was calculated, so a member with no remark on a lower product may be only metastable too. Members can also differ in their cell, as each one's coverage shows, and unlike surfaces in their slab's thickness and in how fully they're ended."], "members": [{"member": "CH4", "note": "0.6 per nm²; no bond to the surface; counted from a metastable form of the clean slab; its class is unchecked against measurements", "r²SCAN+rVV10": -0.21, "rev-vdW-DF2": -0.18, "RPBE-D3": -0.22, "HSE06-D3": -0.21, "ωB97M-V": -0.21}, {"member": "NH3", "note": "0.6 per nm²; hydrogen-bonded; counted from a metastable form of the clean slab; its class is unchecked against measurements", "r²SCAN+rVV10": -0.42, "rev-vdW-DF2": -0.38, "RPBE-D3": -0.41, "HSE06-D3": -0.41, "ωB97M-V": -0.41}, {"member": "H2O", "note": "0.6 per nm²; hydrogen-bonded; counted from a metastable form of the clean slab; its class is unchecked against measurements", "r²SCAN+rVV10": -0.57, "rev-vdW-DF2": -0.5, "RPBE-D3": -0.51, "HSE06-D3": -0.53, "ωB97M-V": -0.53}, {"member": "HF", "note": "0.6 per nm²; hydrogen-bonded; counted from a metastable form of the clean slab; its class is unchecked against measurements", "r²SCAN+rVV10": -0.74, "rev-vdW-DF2": -0.66, "RPBE-D3": -0.6, "HSE06-D3": -0.67, "ωB97M-V": -0.61}], "agreement": {"margin": 0.05, "all methods": {"on_each_member's_sign": {"agree": 4, "disagree": 0}, "on_each_pair's_order": {"agree": 6, "disagree": 0}}, "rev-vdW-DF2 against r²SCAN+rVV10": {"on_each_member's_sign": {"agree": 4, "disagree": 0}, "on_each_pair's_order": {"agree": 6, "disagree": 0}, "mean_difference": 0.055, "mean_absolute_difference_as_percent_of_the_mean_size": 11.3, "mean_absolute_difference_in_changes_between_members_as_percent_of_their_mean_size": 10.3}, "RPBE-D3 against r²SCAN+rVV10": {"on_each_member's_sign": {"agree": 4, "disagree": 0}, "on_each_pair's_order": {"agree": 6, "disagree": 0}, "mean_difference": 0.05, "mean_absolute_difference_as_percent_of_the_mean_size": 11.3, "mean_absolute_difference_in_changes_between_members_as_percent_of_their_mean_size": 28.7}, "HSE06-D3 against r²SCAN+rVV10": {"on_each_member's_sign": {"agree": 4, "disagree": 0}, "on_each_pair's_order": {"agree": 6, "disagree": 0}, "mean_difference": 0.03, "mean_absolute_difference_as_percent_of_the_mean_size": 6.2, "mean_absolute_difference_in_changes_between_members_as_percent_of_their_mean_size": 13.8}, "ωB97M-V against r²SCAN+rVV10": {"on_each_member's_sign": {"agree": 4, "disagree": 0}, "on_each_pair's_order": {"agree": 6, "disagree": 0}, "mean_difference": 0.045, "mean_absolute_difference_as_percent_of_the_mean_size": 9.3, "mean_absolute_difference_in_changes_between_members_as_percent_of_their_mean_size": 24.1}}}]}